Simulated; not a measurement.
{"material": "P4₂/mnm GeO₂(110) on F-43m SiC(110)", "family": "junctions of semiconductors and insulators", "design": {"substrate": "SiC", "film": "GeO2", "fit": 1}, "method": "One abrupt interface between two stoichiometric slabs in vacuum, at 0 K, with the film strained to the substrate. Each crystal was relaxed beforehand in r²SCAN+rVV10 in VASP. The learned potential PET-MAD ranked its faces and endings, and with D3 chose the arrangement, and but for a ferromagnet set the film's thinning and inner displacements and each slab's far face, which DFT holds as they are. r²SCAN+rVV10 in our DFT code (PAW, 480 eV, dipole correction) relaxed up to 6 Å on each side of the interface, and the same atoms of each slab alone, for up to three pairs of endings. The values are those of the pair with the highest work of separation less what its two cuts cost in the potential. Band edges are those of the unstrained bulk crystals in HSE06, plus any spin–orbit shift from r²SCAN in VASP, lined up by the atoms' potentials in each slab's middle, and followed to the interface along any field there.", "check_against_measurements": {"summary": "The valence offsets were compared with published measurements on 103 pairs, whatever face was measured, and the conduction offsets on 40, many of them derived from measured gaps. They were 0.91 and 0.93 eV off (root mean square). Half of the valence offsets were within 0.38 eV, but 19 missed by over 1 eV, and the worst by 3.9 eV. Sorted afterwards, those with a face that is said to be made neutral by a partly filled plane, or with a warning of a field, did no better than predicting no change, and those with a gap of over 6 eV were about 1.2 eV off. The work and the dipole are unchecked. About a fifth of the library was added after this comparison: most of its magnets, ordered alloys and semimetals, every crystal of over 24 atoms, and those with Pr, Nd or a noble gas.", "properties": {"valence offset": {"bar": "missed, with a mean error in a change of 0.92 eV, against a bar of 0.35 and 1.76 for predicting no change", "least_change_taken_as_resolved": "0.95 eV"}, "conduction offset": {"bar": "missed, with a mean error in a change of 0.70 eV, against a bar of 0.35 and 1.42 for predicting no change", "least_change_taken_as_resolved": "0.95 eV"}}}, "known_limit": "Our DFT code often warns that a k-mesh, which is shifted off Γ, lacks the crystal's symmetry. For 107 bulk crystals with that warning, the HSE06 gaps were within 0.1 eV of VASP's. Its effect on the slabs is untested.", "warnings": ["Nothing tests whether the two crystals would react, or whether this interface could be grown. Other faces, endings or oxygen contents can give very different values."], "caution": "Some of these results are doubtful; see the notes after them.", "substrate": {"formula": "SiC", "space_group": "F-43m", "lattice_lengths_A": [4.35, 4.35, 4.35], "face": "(110)", "cells_in_the_ending": 1, "outer_planes_before_relaxing": "SiC, SiC at 1.5 Å", "hse06_gap_eV": 2.22, "spin_orbit_coupling_included": false, "bare_ionisation_energy_eV": 6.71, "bare_electron_affinity_eV": 4.49}, "film": {"formula": "GeO2", "space_group": "P4_2/mnm", "lattice_lengths_A": [4.4, 4.4, 2.875], "face": "(110)", "cells_in_the_ending": 1, "outer_planes_before_relaxing": "O, Ge₂O₂ at 1.2 Å, O at 2.4 Å", "hse06_gap_eV": 3.75, "spin_orbit_coupling_included": true, "bare_ionisation_energy_eV": 9.37, "bare_electron_affinity_eV": 5.62}, "fit": "3 cells of GeO₂(110) on 4 of SiC(110), with [1-10] along [1-10], in 53.5 Å² and 204 atoms; the film is strained by +0.9% and −1.1% in the plane and −0.1% along its normal", "values": {"valence_offset_eV": -1.95, "conduction_offset_eV": -0.42, "work_of_separation_J_per_m2": 1.07, "shortest_distance_across_A": 1.75, "interface_dipole_eV": 0.71, "alignment": "staggered (type II), with the lower conduction edge in GeO₂ and the higher valence edge in SiC"}, "standard_errors": {}, "definitions": {"valence_offset_eV": "The film's valence edge less the substrate's.", "conduction_offset_eV": "The film's conduction edge less the substrate's.", "work_of_separation_J_per_m2": "The energy to part the interface into two relaxed slabs, with the film still strained.", "shortest_distance_across_A": "The shortest distance between an atom of the substrate and one of the film.", "interface_dipole_eV": "How far joining raises the film's levels against the substrate's, from where a common vacuum level puts them."}, "search": ["the learned potential PET-MAD, with D3's dispersion, relaxed 32 placings, and has a work of separation of 1.11 J/m² for this one", "SiC ends, before relaxing and in one cell of its face, in SiC, SiC at 1.5 Å", "GeO₂ ends, before relaxing and in one cell of its face, in O, Ge₂O₂ at 1.2 Å, O at 2.4 Å"], "other_endings": [], "bonding": "shortest distance across 1.75 Å (O–Si, the film's atom first); contacts within 1.17 times their covalent radii and 0.7 Å of both atoms' shortest: O–Si 3.7 per nm² at 1.75 Å, Ge–Si 1.9 per nm² at 2.53 Å", "structure": {"cell_A": [[6.152, 0.0, 0.0], [0.0, 8.701, 0.0], [0.0, 0.0, 50.4]], "symbols": "Si C Si C Si C Si C Si C Si C Si C Si C Si C Si C Si C Si C Si C Si C Si C Si C Si C Si C Si C Si C Si C Si C Si C Si C Si C Si C Si C Si C Si C Si C Si C Si C Si C Si C Si C Si C Si C Si C Si C Si C Si C Si C Si C Si C Si C Si C Si C Si C O Ge Ge O O O O Ge Ge O O O O Ge Ge O O O O Ge Ge O O O O Ge Ge O O O O Ge Ge O O O O Ge Ge O O O O Ge Ge O O O O Ge Ge O O O O Ge Ge O O O O Ge Ge O O O O Ge Ge O O O O Ge Ge O O O O Ge Ge O O O O Ge Ge O O O O Ge Ge O O O O Ge Ge O O O O Ge Ge O O O", "substrate_atoms": 96, "positions_from_the_learned_potential_A": [[1.53, 1.95, 7.07], [6.15, 1.13, 6.83], [6.15, 0.0, 8.3], [1.54, 3.29, 8.34], [1.54, 2.17, 9.91], [6.15, 1.08, 9.88], [6.15, 0.0, 11.42], [1.54, 3.27, 11.43], [1.54, 2.18, 12.96], [0.0, 1.09, 12.96], [0.0, 0.0, 14.5], [1.54, 3.26, 14.5], [1.54, 2.18, 16.04], [0.0, 1.09, 16.04], [0.0, 0.0, 17.58], [1.54, 3.26, 17.58], [1.53, 2.17, 19.12], [6.15, 1.09, 19.13], [0.0, 0.01, 20.7], [1.53, 3.24, 20.65], [1.52, 2.19, 22.27], [6.15, 1.09, 22.32], [6.15, 8.44, 23.77], [1.54, 3.46, 23.57], [1.53, 6.3, 7.07], [6.15, 5.48, 6.83], [6.15, 4.35, 8.3], [1.54, 7.64, 8.34], [1.54, 6.52, 9.91], [6.15, 5.43, 9.88], [6.15, 4.35, 11.42], [1.54, 7.62, 11.43], [1.54, 6.53, 12.96], [0.0, 5.44, 12.96], [0.0, 4.35, 14.5], [1.54, 7.61, 14.5], [1.54, 6.53, 16.04], [0.0, 5.44, 16.04], [0.0, 4.35, 17.58], [1.54, 7.61, 17.58], [1.54, 6.52, 19.11], [6.15, 5.43, 19.11], [6.15, 4.34, 20.66], [1.54, 7.63, 20.61], [1.54, 6.51, 22.15], [6.15, 5.45, 22.18], [6.15, 4.41, 23.78], [1.56, 7.61, 23.56], [4.61, 1.95, 7.07], [3.07, 1.13, 6.83], [3.08, 0.0, 8.3], [4.61, 3.29, 8.34], [4.61, 2.17, 9.91], [3.07, 1.08, 9.88], [3.08, 0.0, 11.42], [4.61, 3.27, 11.43], [4.61, 2.18, 12.96], [3.08, 1.09, 12.96], [3.08, 0.0, 14.5], [4.61, 3.26, 14.5], [4.61, 2.18, 16.04], [3.08, 1.09, 16.04], [3.08, 0.0, 17.58], [4.61, 3.26, 17.58], [4.62, 2.17, 19.12], [3.08, 1.1, 19.1], [3.08, 0.01, 20.62], [4.62, 3.24, 20.65], [4.63, 2.19, 22.26], [3.08, 1.14, 22.2], [3.08, 8.44, 23.4], [4.61, 3.46, 23.57], [4.61, 6.3, 7.07], [3.07, 5.48, 6.83], [3.08, 4.35, 8.3], [4.61, 7.64, 8.34], [4.61, 6.52, 9.91], [3.07, 5.43, 9.88], [3.08, 4.35, 11.42], [4.61, 7.62, 11.43], [4.61, 6.53, 12.96], [3.08, 5.44, 12.96], [3.08, 4.35, 14.5], [4.61, 7.61, 14.5], [4.61, 6.53, 16.04], [3.08, 5.44, 16.04], [3.08, 4.35, 17.58], [4.61, 7.61, 17.58], [4.62, 6.52, 19.11], [3.08, 5.43, 19.11], [3.08, 4.32, 20.64], [4.61, 7.63, 20.61], [4.61, 6.5, 22.15], [3.07, 5.46, 22.12], [3.07, 4.4, 23.68], [4.59, 7.6, 23.56], [3.07, 2.5, 43.57], [6.15, 2.5, 42.18], [3.07, 3.95, 42.5], [5.01, 3.95, 42.48], [1.14, 3.95, 42.48], [3.08, 2.5, 41.13], [6.15, 2.5, 40.39], [3.07, 2.5, 39.26], [6.15, 3.95, 39.15], [1.86, 3.95, 39.21], [4.29, 3.95, 39.21], [6.15, 2.5, 38.0], [3.07, 2.5, 37.31], [6.15, 2.5, 36.1], [3.07, 3.95, 36.1], [4.95, 3.94, 36.1], [1.19, 3.95, 36.1], [3.08, 2.5, 34.89], [6.15, 2.5, 34.21], [3.07, 2.5, 33.0], [6.15, 3.95, 33.0], [1.88, 3.94, 33.0], [4.27, 3.95, 32.99], [6.15, 2.5, 31.78], [3.07, 2.5, 31.1], [6.15, 2.5, 29.91], [3.07, 4.02, 29.86], [4.96, 3.96, 29.86], [1.19, 3.96, 29.86], [3.07, 2.48, 28.72], [6.15, 2.5, 28.02], [3.08, 2.51, 26.95], [6.15, 3.9, 26.71], [1.9, 3.9, 26.65], [4.25, 3.9, 26.65], [6.15, 2.47, 25.57], [3.07, 5.4, 43.57], [6.15, 5.4, 42.18], [3.07, 6.85, 42.5], [5.01, 6.85, 42.48], [1.14, 6.85, 42.48], [3.08, 5.4, 41.13], [6.15, 5.4, 40.39], [3.07, 5.4, 39.26], [6.15, 6.85, 39.15], [1.86, 6.85, 39.21], [4.29, 6.85, 39.21], [6.15, 5.4, 38.0], [3.07, 5.4, 37.31], [6.15, 5.4, 36.1], [3.07, 6.85, 36.1], [4.95, 6.85, 36.1], [1.19, 6.85, 36.1], [3.08, 5.4, 34.89], [6.15, 5.4, 34.21], [3.07, 5.4, 33.0], [6.15, 6.85, 33.0], [1.88, 6.85, 33.0], [4.27, 6.85, 32.99], [6.15, 5.4, 31.78], [3.07, 5.4, 31.1], [6.15, 5.4, 29.88], [3.07, 6.78, 29.86], [4.96, 6.85, 29.84], [1.18, 6.85, 29.84], [3.07, 5.41, 28.67], [6.15, 5.42, 27.81], [3.08, 5.34, 25.99], [6.15, 6.89, 26.66], [1.89, 6.88, 26.51], [4.26, 6.89, 26.51], [6.15, 5.24, 25.29], [3.07, 8.3, 43.57], [6.15, 8.3, 42.18], [3.07, 1.05, 42.5], [5.01, 1.05, 42.48], [1.14, 1.05, 42.48], [3.08, 8.3, 41.13], [6.15, 8.3, 40.39], [3.07, 8.3, 39.26], [6.15, 1.05, 39.15], [1.86, 1.05, 39.21], [4.29, 1.05, 39.21], [6.15, 8.3, 38.0], [3.07, 8.3, 37.31], [6.15, 8.3, 36.1], [3.07, 1.05, 36.1], [4.95, 1.04, 36.1], [1.19, 1.05, 36.1], [3.08, 8.3, 34.89], [6.15, 8.3, 34.21], [3.07, 8.3, 33.0], [6.15, 1.05, 33.0], [1.88, 1.04, 33.0], [4.27, 1.05, 32.99], [6.15, 8.3, 31.78], [3.07, 8.3, 31.1], [6.15, 8.29, 29.9], [3.07, 1.05, 29.98], [4.95, 1.04, 29.86], [1.2, 1.04, 29.86], [3.07, 8.29, 28.7], [0.0, 8.3, 27.9], [3.08, 8.26, 26.92], [6.15, 1.11, 26.76], [1.93, 1.04, 26.65], [4.23, 1.04, 26.66], [6.15, 8.48, 25.49]], "relaxed_positions_A": [[1.53, 1.95, 7.07], [6.15, 1.13, 6.83], [6.15, 0.0, 8.3], [1.54, 3.29, 8.34], [1.54, 2.17, 9.91], [6.15, 1.08, 9.88], [6.15, 0.0, 11.42], [1.54, 3.27, 11.43], [1.54, 2.18, 12.96], [0.0, 1.09, 12.96], [0.0, 0.0, 14.5], [1.54, 3.26, 14.5], [1.54, 2.18, 16.04], [0.0, 1.09, 16.04], [0.0, 0.0, 17.58], [1.54, 3.26, 17.58], [1.53, 2.17, 19.12], [6.15, 1.09, 19.13], [-0.0, 0.02, 20.7], [1.53, 3.25, 20.65], [1.52, 2.21, 22.26], [6.15, 1.1, 22.33], [6.15, 8.47, 23.76], [1.55, 3.46, 23.6], [1.53, 6.3, 7.07], [6.15, 5.48, 6.83], [6.15, 4.35, 8.3], [1.54, 7.64, 8.34], [1.54, 6.52, 9.91], [6.15, 5.43, 9.88], [6.15, 4.35, 11.42], [1.54, 7.62, 11.43], [1.54, 6.53, 12.96], [0.0, 5.44, 12.96], [0.0, 4.35, 14.5], [1.54, 7.61, 14.5], [1.54, 6.53, 16.04], [0.0, 5.44, 16.04], [0.0, 4.35, 17.58], [1.54, 7.61, 17.58], [1.54, 6.53, 19.11], [6.15, 5.44, 19.12], [6.15, 4.34, 20.66], [1.53, 7.63, 20.63], [1.54, 6.51, 22.16], [6.15, 5.45, 22.2], [6.15, 4.4, 23.81], [1.57, 7.62, 23.59], [4.61, 1.95, 7.07], [3.07, 1.13, 6.83], [3.08, 0.0, 8.3], [4.61, 3.29, 8.34], [4.61, 2.17, 9.91], [3.07, 1.08, 9.88], [3.08, 0.0, 11.42], [4.61, 3.27, 11.43], [4.61, 2.18, 12.96], [3.08, 1.09, 12.96], [3.08, 0.0, 14.5], [4.61, 3.26, 14.5], [4.61, 2.18, 16.04], [3.08, 1.09, 16.04], [3.08, 0.0, 17.58], [4.61, 3.26, 17.58], [4.62, 2.17, 19.12], [3.08, 1.1, 19.11], [3.08, 0.01, 20.63], [4.62, 3.25, 20.65], [4.63, 2.21, 22.26], [3.07, 1.16, 22.21], [3.07, 8.49, 23.41], [4.6, 3.46, 23.6], [4.61, 6.3, 7.07], [3.07, 5.48, 6.83], [3.08, 4.35, 8.3], [4.61, 7.64, 8.34], [4.61, 6.52, 9.91], [3.07, 5.43, 9.88], [3.08, 4.35, 11.42], [4.61, 7.62, 11.43], [4.61, 6.53, 12.96], [3.08, 5.44, 12.96], [3.08, 4.35, 14.5], [4.61, 7.61, 14.5], [4.61, 6.53, 16.04], [3.08, 5.44, 16.04], [3.08, 4.35, 17.58], [4.61, 7.61, 17.58], [4.62, 6.53, 19.11], [3.08, 5.44, 19.11], [3.08, 4.33, 20.64], [4.62, 7.63, 20.63], [4.61, 6.51, 22.16], [3.07, 5.47, 22.14], [3.08, 4.4, 23.65], [4.58, 7.62, 23.59], [3.07, 2.46, 43.58], [6.15, 2.46, 42.19], [3.08, 3.91, 42.52], [5.01, 3.91, 42.49], [1.14, 3.91, 42.49], [3.08, 2.46, 41.14], [6.15, 2.46, 40.4], [3.08, 2.46, 39.28], [6.15, 3.91, 39.17], [1.86, 3.91, 39.22], [4.29, 3.91, 39.22], [6.15, 2.46, 38.01], [3.08, 2.46, 37.33], [6.15, 2.46, 36.12], [3.08, 3.91, 36.12], [4.96, 3.91, 36.12], [1.2, 3.92, 36.11], [3.08, 2.46, 34.91], [6.15, 2.46, 34.22], [3.08, 2.46, 33.01], [6.15, 3.91, 33.01], [1.88, 3.91, 33.01], [4.27, 3.92, 33.01], [6.15, 2.46, 31.8], [3.08, 2.46, 31.11], [6.15, 2.46, 29.91], [3.08, 3.97, 29.87], [4.96, 3.91, 29.88], [1.19, 3.92, 29.88], [3.08, 2.44, 28.74], [6.15, 2.47, 28.05], [3.08, 2.49, 26.95], [6.15, 3.86, 26.73], [1.9, 3.88, 26.69], [4.26, 3.87, 26.69], [6.16, 2.44, 25.61], [3.07, 5.36, 43.58], [6.15, 5.36, 42.19], [3.08, 6.81, 42.52], [5.01, 6.81, 42.49], [1.14, 6.81, 42.49], [3.08, 5.36, 41.14], [6.15, 5.36, 40.4], [3.08, 5.36, 39.28], [6.15, 6.81, 39.17], [1.86, 6.81, 39.22], [4.29, 6.81, 39.22], [6.15, 5.36, 38.01], [3.08, 5.36, 37.33], [6.15, 5.36, 36.12], [3.08, 6.81, 36.12], [4.96, 6.81, 36.12], [1.2, 6.82, 36.11], [3.08, 5.36, 34.91], [6.15, 5.36, 34.22], [3.08, 5.36, 33.01], [6.15, 6.81, 33.01], [1.88, 6.81, 33.01], [4.27, 6.82, 33.01], [6.15, 5.36, 31.8], [3.08, 5.36, 31.11], [6.15, 5.36, 29.86], [3.08, 6.75, 29.87], [4.96, 6.81, 29.87], [1.19, 6.81, 29.87], [3.07, 5.37, 28.7], [6.16, 5.39, 27.86], [3.08, 5.32, 26.0], [6.15, 6.85, 26.66], [1.89, 6.84, 26.56], [4.27, 6.85, 26.56], [6.15, 5.22, 25.34], [3.07, 8.26, 43.58], [6.15, 8.26, 42.19], [3.08, 1.01, 42.52], [5.01, 1.01, 42.49], [1.14, 1.01, 42.49], [3.08, 8.26, 41.14], [6.15, 8.26, 40.4], [3.08, 8.26, 39.28], [6.15, 1.01, 39.17], [1.86, 1.01, 39.22], [4.29, 1.01, 39.22], [6.15, 8.26, 38.01], [3.08, 8.26, 37.33], [6.15, 8.26, 36.12], [3.08, 1.01, 36.12], [4.96, 1.01, 36.12], [1.2, 1.02, 36.11], [3.08, 8.26, 34.91], [6.15, 8.26, 34.22], [3.08, 8.26, 33.01], [6.15, 1.01, 33.01], [1.88, 1.01, 33.01], [4.27, 1.02, 33.01], [6.15, 8.26, 31.8], [3.08, 8.26, 31.11], [6.15, 8.25, 29.89], [3.08, 1.01, 29.98], [4.95, 1.0, 29.9], [1.2, 1.0, 29.89], [3.07, 8.26, 28.71], [-0.0, 8.27, 27.93], [3.07, 8.23, 26.93], [6.15, 1.08, 26.77], [1.92, 1.01, 26.68], [4.23, 1.01, 26.68], [6.15, 8.44, 25.51]], "largest_force_eV_per_A": 0.183}, "notes_on_the_results": {"warnings": ["The joined cell has next to no gap in r²SCAN, so the offsets depend on how the states there are filled."]}, "run_times": ["structure search with the learned potential PET-MAD and D3 (204 atoms): 591 s on 16 vCPUs (AMD EPYC).", "r²SCAN+rVV10 potentials and edges of a bulk crystal in our DFT code, 2 runs (2 to 6 atoms): 4 to 6 s each on 16 vCPUs (AMD EPYC, Intel Xeon).", "HSE06 band edges of a bulk crystal in our DFT code, 2 runs (2 to 6 atoms): 5 to 8 s each on 16 vCPUs (AMD EPYC, Intel Xeon).", "r²SCAN+rVV10 relaxation of a slab in our DFT code, 3 runs (96 to 204 atoms): 61 to 1,534 s each on 16 vCPUs (AMD EPYC, Intel Xeon).", "r²SCAN+rVV10 single point of a slab in our DFT code, 3 runs (96 to 204 atoms): 31 to 468 s each on 16 vCPUs (AMD EPYC, Intel Xeon)."]}